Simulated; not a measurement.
{"property": "how strain changes a point defect's energies", "host": "SiGe ordered as zinc blende", "formula": "SiGe", "defect": "an interstitial Mn", "symbol": "Mn_i", "method": "Plane-wave PAW DFT, in a supercell of 256 sites with one k-point away from Γ, Gaussian smearing of 0.01 eV and no symmetry, at 0 K and without vibrations, dispersion or spin–orbit coupling. Each charge starts from its own lowest site, structure and spin, which a search of many sites, rebonded shapes and random moves had found in r²SCAN and HSE06, without strain. Other low shapes or spins were tried again here, and any that came lower was taken. HSE06 relaxed the atoms to 0.005 eV/Å without strain, and to 0.01 at each strain of the series. DD-r²SCAN and r²SCAN each moved the atoms again, without strain. Each method has its own lattice and elastic constants, and its cutoff's middle is 390 eV in HSE06, 570 eV in DD-r²SCAN and 570 eV in r²SCAN. DD-r²SCAN is a dielectric-dependent global hybrid on r²SCAN, whose 7.7% of exact exchange is the inverse of r²SCAN's optical permittivity. G₀W₀ gives only the slope of the host's gap, on r²SCAN's orbitals and lattice and among 6×6×6 k-points. Each relaxed cell was searched for lower electronic states, with an open shell's net spin held. A strained one starts from the unstrained structure and magnetic order, so another form may come lower under strain. Dipoles come from the stress less the perfect supercell's, averaged over the defect's own symmetry. Charged formation energies have Kumagai and Oba's correction, with r²SCAN's static permittivity and its slope in the strain. Their dipoles take the band edge's own slope, in place of the program's estimated offset.", "known_error": "Against measurements, and as a share of their mean size, HSE06 missed the volumes of 12 dopants in Si, Ge, GaAs and diamond by 20% on average, the pressure shifts of 16 levels in Si, Ge, GaAs and InP by 19%, and the traceless dipoles of 6 defects in Si and diamond by 26%, with every clear sign right. Most of those levels' shifts are largely the band's own. No other host was checked, and so no oxide or nitride.", "definitions": "Strain and stress are positive in tension. The conventional cell's a lies along x and its b in the plane of x and y, and tensors are listed as xx, yy, zz, yz, xz and xy. The elastic dipole is minus the formation energy's slope in the strain, with the atoms' chemical potentials fixed. The relaxation volume is that energy's slope in the pressure, where 1 Å³ is 6.24 meV/GPa. It's the crystal's change of volume at a fixed number of sites. An atom's listed neighbours are only its nearest, and may leave out bonds that are over about a tenth longer. A charged defect's values depend on where its electrons go, and have the Fermi level tied to the valence band's top unless they name the conduction band. Where a strain splits either edge, dipoles and slopes take its mean, while the series takes the highest valence state and the lowest conduction one. Under biaxial strain the crystal is a film on the named plane with a free face, and under uniaxial stress a bar along the named direction with free sides, both by linear elasticity. Slopes are for the printed orientation under each equivalent plane or direction. The series takes at each sign the one that lowers the energy most, as if the defect could turn. Each charge is oriented and turned by itself, so the difference of two charges' printed slopes needn't be a level's.", "notes": ["At the charge 0: Another spin lay close in the search, so the spin is uncertain."], "host_crystal": {"space_group": "F-43m", "a_b_c_Å": {"HSE06": [5.551, 5.551, 5.551], "DD-r²SCAN": [5.538, 5.538, 5.538], "r²SCAN": [5.547, 5.547, 5.547]}, "volume_per_atom_Å3": {"HSE06": 21.38, "DD-r²SCAN": 21.24, "r²SCAN": 21.33}, "bulk_modulus_GPa": {"HSE06": 85, "DD-r²SCAN": 87, "r²SCAN": 84}, "elastic_constants_in_HSE06_GPa": {"C11": 150, "C12": 53, "C44": 76}, "band_gap_eV": {"HSE06": 1.1, "DD-r²SCAN": 1.08, "r²SCAN": 0.77}, "gap_under_pressure_meV_per_GPa": {"HSE06": -17.6, "DD-r²SCAN": -16.5, "r²SCAN": -17.6, "G₀W₀": -11.4}, "dipole_to_add_per_unit_charge_for_the_conduction_band_in_HSE06_eV": [-1.5, -1.5, -1.5, 0.0, 0.0, 0.0]}, "states": [{"charge": 2, "net_spin_μB": 5, "structure_in_HSE06": {"point_group_within_0.04_Å": "-43m", "in_words": "One Mn lies between the sites, with 4 Si at 2.52 Å and 6 Ge at 2.83 Å. The largest moments, in μB, are 4.10 on Mn.", "nearest_atoms_Å": ["Mn 0.00 0.00 0.00", "Si -1.45 1.45 -1.45", "Si -1.45 -1.45 1.45", "Si 1.45 1.45 1.45", "Si 1.45 -1.45 -1.45", "Ge -2.83 0.00 0.00", "Ge 0.00 2.83 0.00", "Ge 0.00 0.00 2.83", "Ge 0.00 0.00 -2.83", "Ge 0.00 -2.83 0.00", "Ge 2.83 0.00 0.00"]}, "Bader_charges_and_volumes_in_HSE06": "Mn +0.88 e and 12.2 Å³; the perfect host's Ge -0.29 e and 23.2 Å³; the perfect host's Si +0.29 e and 19.6 Å³", "elastic_dipole_eV": {"HSE06": [7.4, 7.4, 7.4, 0.0, 0.0, 0.0], "DD-r²SCAN": [7.0, 7.0, 7.0, 0.0, 0.0, 0.0], "r²SCAN": [6.5, 6.5, 6.5, 0.0, 0.0, 0.0]}, "relaxation_volume_Å3": {"HSE06": 13.9, "DD-r²SCAN": 13.0, "r²SCAN": 12.4}, "relaxation_volume_with_the_Fermi_level_at_the_conduction_band_Å3": {"HSE06": 8.2, "DD-r²SCAN": 7.7, "r²SCAN": 6.8}, "slopes_of_the_formation_energy": {"meV_per_%_of_biaxial_strain": {"(0 0 1), (0 1 0), (1 0 0)": {"HSE06": -95, "DD-r²SCAN": -91, "r²SCAN": -85}}, "meV_per_%_of_strain_under_uniaxial_stress": {"[1 1 0], [1 -1 0], [1 0 -1], [0 1 1], [0 1 -1], [1 0 1]": {"HSE06": -46, "DD-r²SCAN": -44, "r²SCAN": -41}}}}, {"charge": 1, "net_spin_μB": 4, "structure_in_HSE06": {"point_group_within_0.04_Å": "3m", "in_words": "One Mn lies between the sites, with 4 Si at 2.40 to 2.52 Å and 6 Ge at 2.81 to 2.83 Å. The largest moments, in μB, are 3.58 on Mn.", "nearest_atoms_Å": ["Mn 0.00 0.00 0.00", "Si 1.39 1.38 1.39", "Si -1.46 -1.46 1.45", "Si 1.45 -1.46 -1.46", "Si -1.46 1.45 -1.46", "Ge -0.02 -0.02 -2.81", "Ge -0.02 -2.81 -0.03", "Ge -2.81 -0.02 -0.03", "Ge -0.04 -0.04 2.83", "Ge 2.83 -0.04 -0.04", "Ge -0.04 2.83 -0.04"]}, "Bader_charges_and_volumes_in_HSE06": "Mn +0.62 e and 12.7 Å³", "elastic_dipole_eV": {"HSE06": [5.1, 5.1, 5.1, -0.5, -0.5, -0.5], "DD-r²SCAN": [4.9, 4.9, 4.9, -0.5, -0.5, -0.5], "r²SCAN": [4.5, 4.5, 4.5, -0.4, -0.4, -0.4]}, "relaxation_volume_Å3": {"HSE06": 9.5, "DD-r²SCAN": 9.0, "r²SCAN": 8.6}, "relaxation_volume_with_the_Fermi_level_at_the_conduction_band_Å3": {"HSE06": 6.7, "DD-r²SCAN": 6.4, "r²SCAN": 5.8}, "slopes_of_the_formation_energy": {"meV_per_%_of_biaxial_strain": {"(0 0 1), (0 1 0), (1 0 0)": {"HSE06": -66, "DD-r²SCAN": -63, "r²SCAN": -59}}, "meV_per_%_of_strain_under_uniaxial_stress": {"[1 1 0], [0 1 1], [1 0 1]": {"HSE06": -27, "DD-r²SCAN": -26, "r²SCAN": -24}, "[1 -1 0], [1 0 -1], [0 1 -1]": {"HSE06": -36, "DD-r²SCAN": -36, "r²SCAN": -32}}}}, {"charge": 0, "net_spin_μB": 3, "structure_in_HSE06": {"point_group_within_0.04_Å": "3m", "in_words": "One Mn lies between the sites, with 4 Si at 2.43 to 2.53 Å and 6 Ge at 2.78 to 2.85 Å. The largest moments, in μB, are 3.27 on Mn.", "nearest_atoms_Å": ["Mn 0.00 0.00 0.00", "Si -1.42 -1.37 1.42", "Si 1.37 1.42 1.42", "Si -1.42 1.42 -1.37", "Si 1.46 -1.46 -1.46", "Ge 0.02 -0.02 -2.78", "Ge 0.02 -2.78 -0.02", "Ge 2.78 -0.02 -0.02", "Ge 0.00 0.00 2.85", "Ge -2.85 0.00 0.00", "Ge 0.00 2.85 0.00"]}, "Bader_charges_and_volumes_in_HSE06": "Mn +0.49 e and 12.9 Å³", "elastic_dipole_eV": {"HSE06": [3.1, 3.1, 3.1, 0.8, -0.8, -0.8], "DD-r²SCAN": [2.9, 2.9, 2.9, 0.8, -0.8, -0.8], "r²SCAN": [2.6, 2.6, 2.6, 0.8, -0.8, -0.8]}, "relaxation_volume_Å3": {"HSE06": 5.9, "DD-r²SCAN": 5.4, "r²SCAN": 5.0}, "slopes_of_the_formation_energy": {"meV_per_%_of_biaxial_strain": {"(0 0 1), (0 1 0), (1 0 0)": {"HSE06": -40, "DD-r²SCAN": -38, "r²SCAN": -34}}, "meV_per_%_of_strain_under_uniaxial_stress": {"[1 1 0], [0 1 -1], [1 0 1]": {"HSE06": -11, "DD-r²SCAN": -10, "r²SCAN": -8}, "[1 -1 0], [1 0 -1], [0 1 1]": {"HSE06": -28, "DD-r²SCAN": -27, "r²SCAN": -25}}}}], "levels": [{"transition": "(+2/+1)", "above_the_valence_band_eV": {"HSE06": 0.38, "DD-r²SCAN": 0.26, "r²SCAN": 0.05}, "growth_of_its_distance_from_the_valence_band_meV_per_GPa": {"HSE06": -27, "DD-r²SCAN": -25, "r²SCAN": -24}, "growth_of_its_distance_from_the_conduction_band_meV_per_GPa": {"HSE06": 9, "DD-r²SCAN": 8, "r²SCAN": 6}}, {"transition": "(+1/0)", "above_the_valence_band_eV": {"HSE06": 0.99, "DD-r²SCAN": 0.79, "r²SCAN": 0.5}, "growth_of_its_distance_from_the_valence_band_meV_per_GPa": {"HSE06": -23, "DD-r²SCAN": -23, "r²SCAN": -23}, "growth_of_its_distance_from_the_conduction_band_meV_per_GPa": {"HSE06": 5, "DD-r²SCAN": 6, "r²SCAN": 5}}], "agreement_of_the_methods": "Each of the defect's volumes and slopes has 3 methods. Of the 17 that aren't close to zero, they agree on every sign, and their range is a median 11% of the largest size. They agree on the order of the charges' volumes.", "series_in_HSE06": {"hydrostatic_pressure": {"volume_change_%": [-1.5, 0.0, 1.5], "pressure_GPa": [1.32, 0.0, -1.23], "band_gap_eV": [1.074, 1.096, 1.118], "charge_+2": {"change_in_formation_energy_meV": [111, 0, -107], "the_same_at_the_conduction_band_meV": [67, 0, -64], "mean_distance_from_Mn_to_its_4_nearest_Si_Å": [2.508, 2.518, 2.529]}, "charge_+1": {"change_in_formation_energy_meV": [77, 0, -74], "the_same_at_the_conduction_band_meV": [55, 0, -52], "mean_distance_from_Mn_to_its_4_nearest_Si_Å": [2.48, 2.489, 2.499]}, "charge_0": {"change_in_formation_energy_meV": [48, 0, -46], "mean_distance_from_Mn_to_its_4_nearest_Si_Å": [2.448, 2.457, 2.467]}, "(+2/+1)_above_the_valence_band_eV": [0.343, 0.377, 0.41], "(+1/0)_above_the_valence_band_eV": [0.962, 0.991, 1.019]}, "biaxial_strain_on_(0 0 1)_unless_another_is_named": {"strain_%": [-2.0, -1.0, 0.0, 1.0, 2.0], "stress_GPa": [-3.53, -1.71, 0.0, 1.6, 3.09], "volume_change_per_unit_strain": 1.29, "band_gap_eV": [0.855, 0.977, 1.096, 0.923, 0.755], "rise_of_the_valence_top_beyond_its_mean_slope_meV": [99, 47, 0, 88, 174], "what_spin–orbit_coupling_would_add_to_that_rise_meV": [1, 0, 0, -29, -40], "charge_+2": {"change_in_formation_energy_meV": [387, 189, 0, 82, 160], "the_same_at_the_conduction_band_meV": [-96, -49, 0, -264, -523], "mean_distance_from_Mn_to_its_4_nearest_Si_Å": [2.501, 2.51, 2.518, 2.527, 2.536]}, "charge_+1": {"change_in_formation_energy_meV": [206, 102, 0, 15, 15], "the_same_at_the_conduction_band_meV": [-36, -17, 0, -159, -327], "mean_distance_from_Mn_to_its_4_nearest_Si_Å": [2.473, 2.481, 2.489, 2.497, 2.505]}, "charge_0": {"change_in_formation_energy_meV": [36, 28, 0, -56, -131], "mean_distance_from_Mn_to_its_4_nearest_Si_Å": [2.443, 2.45, 2.457, 2.467, 2.479]}, "(+2/+1)_above_the_valence_band_eV": [0.195, 0.29, 0.377, 0.309, 0.232], "(+1/0)_above_the_valence_band_eV": [0.822, 0.918, 0.991, 0.921, 0.846], "notes": ["At +2%, (+1/0) lies in the conduction band, so the charge 0 isn't stable in the gap there, though the supercell holds it."]}, "uniaxial_stress_along_[1 1 0]_unless_another_is_named": {"strain_%": [-1.0, 0.0, 1.0], "stress_GPa": [-1.62, 0.0, 1.55], "volume_change_per_unit_strain": 0.62, "band_gap_eV": [0.991, 1.096, 1.006], "rise_of_the_valence_top_beyond_its_mean_slope_meV": [71, 0, 42], "what_spin–orbit_coupling_would_add_to_that_rise_meV": [-24, 0, -8], "charge_+2": {"change_in_formation_energy_meV": [187, 0, 38], "the_same_at_the_conduction_band_meV": [-23, 0, -143], "mean_distance_from_Mn_to_its_4_nearest_Si_Å": [2.514, 2.518, 2.523]}, "charge_+1": {"direction": ["[1 1 0]", null, "[1 -1 0]"], "change_in_formation_energy_meV": [94, 0, 3], "the_same_at_the_conduction_band_meV": [-11, 0, -87], "mean_distance_from_Mn_to_its_4_nearest_Si_Å": [2.485, 2.489, 2.494]}, "charge_0": {"direction": ["[1 1 0]", null, "[1 -1 0]"], "change_in_formation_energy_meV": [8, 0, -41], "mean_distance_from_Mn_to_its_4_nearest_Si_Å": [2.454, 2.457, 2.464]}, "(+2/+1)_above_the_valence_band_eV": [0.283, 0.377, 0.342], "(+1/0)_above_the_valence_band_eV": [0.905, 0.991, 0.948]}}, "run_times": ["HSE06 relaxation and search for lower states of the perfect supercell, in the DFT code (256 atoms): 55 s on one H200.", "HSE06 relaxation and search for lower states, in the DFT code, 3 runs (257 atoms): 63 to 120 s each on one H200.", "HSE06 relaxations and searches for lower states under strain of the perfect supercell, in the DFT code, 4 runs (256 atoms): 92 to 180 s each on one H200.", "HSE06 relaxations and searches for lower states under strain, in the DFT code, 3 runs (257 atoms): 404 to 930 s each on one H200.", "r²SCAN relaxation and search for lower states of the perfect supercell, in the DFT code (256 atoms): 176 s on 32 vCPUs (AMD EPYC).", "r²SCAN relaxation, in the DFT code, 2 runs (257 atoms): 331 to 389 s each on 32 vCPUs (AMD EPYC).", "HSE06 relaxation, in the DFT code, 2 runs (257 atoms): 34 to 52 s each on one H200.", "DD-r²SCAN relaxation and search for lower states of the perfect supercell, in the DFT code (256 atoms): 102 s on one H200.", "DD-r²SCAN relaxation and search for lower states, in the DFT code, 3 runs (257 atoms): 102 to 167 s each on one H200.", "r²SCAN relaxation and search for lower states, in the DFT code, 3 runs (257 atoms): 407 to 863 s each on 32 vCPUs (AMD EPYC, Intel Xeon)."]}